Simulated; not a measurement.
{"property": "how strain changes a point defect's energies", "host": "zinc-blende GaAs", "formula": "GaAs", "defect": "Mg on a site of Ga paired with N on a site of As", "symbol": "Mg_Ga–N_As", "method": "Plane-wave PAW DFT, in a supercell of 256 sites with one k-point away from Γ, Gaussian smearing of 0.01 eV and no symmetry, at 0 K and without vibrations, dispersion or spin–orbit coupling. Each charge starts from its own lowest site, structure and spin, which a search of many sites, rebonded shapes and random moves had found in r²SCAN and HSE06, without strain and with an older build. HSE06 relaxed the atoms to 0.005 eV/Å without strain, and to 0.01 at each strain of the series. DD-r²SCAN and r²SCAN each moved the atoms again, without strain. Each method has its own lattice and elastic constants, and its cutoff's middle is 510 eV in HSE06, 570 eV in DD-r²SCAN and 570 eV in r²SCAN. DD-r²SCAN is a dielectric-dependent global hybrid on r²SCAN, whose 8.6% of exact exchange is the inverse of r²SCAN's optical permittivity. G₀W₀ gives only the slope of the host's gap, on r²SCAN's orbitals and lattice and among 6×6×6 k-points, and warned that its gap or screening isn't converged. Each relaxed cell was searched for lower electronic states. A strained one starts from the unstrained structure and magnetic order, so another form may come lower under strain. Dipoles come from the stress less the perfect supercell's, averaged over the defect's own symmetry. Charged formation energies have Kumagai and Oba's correction, with r²SCAN's static permittivity and its slope in the strain. Their dipoles take the band edge's own slope, in place of the program's estimated offset.", "known_error": "Against measurements, and as a share of their mean size, HSE06 missed the volumes of 12 dopants in Si, Ge, GaAs and diamond by 20% on average, the pressure shifts of 16 levels in Si, Ge, GaAs and InP by 19%, and the traceless dipoles of 6 defects in Si and diamond by 26%, with every clear sign right. Most of those levels' shifts are largely the band's own. No other host was checked, and so no oxide or nitride.", "definitions": "Strain and stress are positive in tension. The conventional cell's a lies along x and its b in the plane of x and y, and tensors are listed as xx, yy, zz, yz, xz and xy. The elastic dipole is minus the formation energy's slope in the strain, with the atoms' chemical potentials fixed. The relaxation volume is that energy's slope in the pressure, where 1 Å³ is 6.24 meV/GPa. It's the crystal's change of volume at a fixed number of sites. An atom's listed neighbours are only its nearest, and may leave out bonds that are over about a tenth longer. A charged defect's values depend on where its electrons go, and have the Fermi level tied to the valence band's top unless they name the conduction band. Where a strain splits either edge, dipoles and slopes take its mean, while the series takes the highest valence state and the lowest conduction one. Under biaxial strain the crystal is a film on the named plane with a free face, and under uniaxial stress a bar along the named direction with free sides, both by linear elasticity. Slopes are for the printed orientation under each equivalent plane or direction. The series takes at each sign the one that lowers the energy most, as if the defect could turn.", "notes": [], "host_crystal": {"space_group": "F-43m", "a_b_c_Å": {"HSE06": [5.683, 5.683, 5.683], "DD-r²SCAN": [5.658, 5.658, 5.658], "r²SCAN": [5.668, 5.668, 5.668]}, "volume_per_atom_Å3": {"HSE06": 22.95, "DD-r²SCAN": 22.64, "r²SCAN": 22.76}, "bulk_modulus_GPa": {"HSE06": 72, "DD-r²SCAN": 75, "r²SCAN": 72}, "elastic_constants_in_HSE06_GPa": {"C11": 117, "C12": 50, "C44": 60}, "band_gap_eV": {"HSE06": 1.29, "DD-r²SCAN": 1.4, "r²SCAN": 0.96}, "gap_under_pressure_meV_per_GPa": {"HSE06": 118.0, "DD-r²SCAN": 113.3, "r²SCAN": 110.7, "G₀W₀": 123.9}, "dipole_to_add_per_unit_charge_for_the_conduction_band_in_HSE06_eV": [8.5, 8.5, 8.5, 0.0, 0.0, 0.0]}, "states": [{"charge": -1, "net_spin_μB": 0, "structure_in_HSE06": {"point_group_within_0.04_Å": "3m", "in_words": "One Mg has 1 N at 2.13 Å and 3 As at 2.63 Å, and lies 0.53 Å from a site of Ga, which in the perfect crystal has 4 neighbours at a mean 2.46 Å. One N has 3 Ga at 2.01 Å and 1 Mg at 2.13 Å, and lies 0.20 Å from a site of As, which in the perfect crystal has 4 neighbours at a mean 2.46 Å. The host's other largest moves are Ga by 0.39 Å, Ga by 0.39 Å and Ga by 0.39 Å.", "nearest_atoms_Å": ["Mg -0.61 0.61 -0.61", "N 0.61 -0.61 0.61", "Ga 1.73 0.64 1.73", "Ga 1.73 -1.73 -0.64", "Ga -0.64 -1.73 1.73", "As -2.30 -0.49 -2.30", "As -2.30 2.30 0.49", "As 0.49 2.30 -2.30"]}, "Bader_charges_and_volumes_in_HSE06": "Mg +1.61 e and 6.9 Å³; N -1.71 e and 18.7 Å³; the perfect host's As -0.81 e and 29.4 Å³; the perfect host's Ga +0.81 e and 16.5 Å³", "elastic_dipole_eV": {"HSE06": [-11.0, -11.0, -11.0, -1.0, 1.0, -1.0], "DD-r²SCAN": [-11.0, -11.0, -11.0, -1.0, 1.0, -1.0], "r²SCAN": [-10.7, -10.7, -10.7, -0.9, 0.9, -0.9]}, "relaxation_volume_Å3": {"HSE06": -24.4, "DD-r²SCAN": -23.5, "r²SCAN": -23.7}, "relaxation_volume_with_the_Fermi_level_at_the_conduction_band_Å3": {"HSE06": -43.3, "DD-r²SCAN": -41.6, "r²SCAN": -41.4}, "slopes_of_the_formation_energy": {"meV_per_%_of_biaxial_strain": {"(0 0 1), (0 1 0), (1 0 0)": {"HSE06": 126, "DD-r²SCAN": 126, "r²SCAN": 123}}, "meV_per_%_of_strain_under_uniaxial_stress": {"[1 1 0], [1 0 -1], [0 1 1]": {"HSE06": 72, "DD-r²SCAN": 72, "r²SCAN": 70}, "[1 -1 0], [0 1 -1], [1 0 1]": {"HSE06": 52, "DD-r²SCAN": 52, "r²SCAN": 51}}}}], "agreement_of_the_methods": "Each of the defect's volumes and slopes has 3 methods. Of the 5 that aren't close to zero, they agree on every sign, and their range is a median 3% of the largest size.", "series_in_HSE06": {"hydrostatic_pressure": {"volume_change_%": [-1.5, 0.0, 1.5], "pressure_GPa": [1.12, 0.0, -1.04], "band_gap_eV": [1.413, 1.285, 1.158], "charge_-1": {"change_in_formation_energy_meV": [-170, 0, 160], "mean_distance_from_Mg_to_its_1_nearest_N_Å": [2.117, 2.13, 2.144], "mean_distance_from_N_to_its_3_nearest_Ga_Å": [2.002, 2.011, 2.02]}}, "biaxial_strain_on_(0 0 1)_unless_another_is_named": {"strain_%": [-2.0, -1.0, 0.0, 1.0, 2.0], "stress_GPa": [-2.67, -1.29, 0.0, 1.2, 2.32], "volume_change_per_unit_strain": 1.15, "band_gap_eV": [1.393, 1.343, 1.285, 1.115, 0.947], "rise_of_the_valence_top_beyond_its_mean_slope_meV": [83, 39, 0, 72, 139], "what_spin–orbit_coupling_would_add_to_that_rise_meV": [1, 0, 0, -30, -49], "charge_-1": {"change_in_formation_energy_meV": [-358, -171, 0, 50, 93], "mean_distance_from_Mg_to_its_1_nearest_N_Å": [2.109, 2.118, 2.13, 2.141, 2.153], "mean_distance_from_N_to_its_3_nearest_Ga_Å": [1.997, 2.004, 2.011, 2.018, 2.025]}}, "uniaxial_stress_along_[1 1 0]_unless_another_is_named": {"strain_%": [-1.0, 0.0, 1.0], "stress_GPa": [-1.25, 0.0, 1.19], "volume_change_per_unit_strain": 0.56, "band_gap_eV": [1.271, 1.285, 1.201], "rise_of_the_valence_top_beyond_its_mean_slope_meV": [60, 0, 34], "what_spin–orbit_coupling_would_add_to_that_rise_meV": [-25, 0, -7], "charge_-1": {"direction": ["[1 1 0]", null, "[1 -1 0]"], "change_in_formation_energy_meV": [-134, 0, 16], "mean_distance_from_Mg_to_its_1_nearest_N_Å": [2.128, 2.13, 2.139], "mean_distance_from_N_to_its_3_nearest_Ga_Å": [2.007, 2.011, 2.013]}}}, "run_times": ["HSE06 relaxation and search for lower states of the perfect supercell, in the DFT code (256 atoms): 126 s on one H200.", "HSE06 relaxation and search for lower states, in the DFT code (256 atoms): 146 s on one H100.", "HSE06 relaxations and searches for lower states under strain of the perfect supercell, in the DFT code (256 atoms): 252 s on one H100.", "HSE06 relaxations and searches for lower states under strain of the perfect supercell, in the DFT code, 3 runs (256 atoms): 242 to 459 s each on one H200.", "HSE06 relaxations and searches for lower states under strain, in the DFT code (256 atoms): 1,105 s on one H100.", "DD-r²SCAN relaxation and search for lower states of the perfect supercell, in the DFT code (256 atoms): 180 s on one H100.", "DD-r²SCAN relaxation and search for lower states, in the DFT code (256 atoms): 188 s on one H100.", "r²SCAN relaxation and search for lower states of the perfect supercell, in the DFT code (256 atoms): 332 s on 32 vCPUs (AMD EPYC).", "r²SCAN relaxation and search for lower states, in the DFT code (256 atoms): 856 s on 32 vCPUs (AMD EPYC 9755)."]}